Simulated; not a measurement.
{"material": "amorphous Si₄₉Ta₄₁Y₁₀ oxide", "family": "silicate, aluminate and oxynitride glasses", "design": {"Al": 0, "Mg": 0, "Sr": 0, "La": 0, "Y": 10, "Sc": 0, "Ta": 41, "Ti": 0, "nitrogen": 0}, "nominal_atomic_percent": {"Si": 15.53, "Ta": 12.99, "Y": 3.17, "O": 68.3}, "method": "One small cell of this glass, which a learned potential quenched from the melt. r²SCAN in the DFT code relaxed the atoms without spin, in a cell whose volume the potential had set, and HSE06 was run on the result. A gap lies between a cell's highest filled and lowest empty levels at Γ, so tail and defect states count. The formation energy is from the elements' crystals and O₂ and N₂ molecules, with no correction. The quench is many orders of magnitude faster than any real melt's, and the glass has no hydrogen or pores, so a deposited film may be denser or lighter. This composition may crystallise or unmix when it is really melted.", "check_against_measurements": "None of these values has been checked against measurements.", "atoms_in_the_cell": {"O": 54, "Si": 13, "Ta": 10, "Y": 2}, "shows_crystalline_order": false, "formation_energy_ev_per_atom": -2.98, "r2scan_gap_ev": 3.941, "hse06_gap_ev": 5.084, "relaxation": {"converged": true, "steps": 12, "energy_change_ev": -0.314, "largest_force_left_ev_per_angstrom": 0.031}, "structure_from_the_learned_potential": {"cubic_cell_side_angstrom": 10.659, "positions_angstrom": {"O": [[10.528, 10.444, 0.391], [1.92, 6.546, 2.527], [7.512, 5.425, 7.131], [2.399, 10.631, 3.918], [3.884, 8.524, 2.622], [4.339, 7.581, 9.487], [4.005, 4.609, 3.246], [8.597, 0.067, 9.202], [8.667, 9.407, 1.819], [7.048, 3.227, 5.647], [3.396, 2.995, 8.332], [6.128, 8.015, 6.1], [9.978, 6.653, 3.237], [0.222, 4.917, 1.557], [1.208, 8.45, 4.993], [3.275, 5.523, 8.198], [4.144, 6.981, 4.734], [4.492, 9.66, 5.135], [0.619, 9.378, 2.582], [4.99, 6.389, 1.452], [8.532, 7.494, 5.236], [1.736, 5.464, 5.904], [5.439, 5.081, 9.898], [7.959, 8.596, 7.701], [10.304, 5.842, 9.716], [10.096, 9.959, 7.12], [8.255, 1.888, 0.712], [1.743, 7.478, 8.884], [10.623, 7.653, 0.954], [3.639, 7.965, 7.049], [8.956, 4.948, 4.84], [10.369, 1.987, 8.659], [3.856, 0.751, 1.773], [10.473, 0.009, 4.586], [9.422, 1.644, 6.183], [10.132, 6.666, 7.498], [7.067, 7.783, 3.025], [4.393, 1.946, 4.079], [6.432, 8.646, 0.638], [2.237, 4.466, 10.64], [7.502, 6.631, 9.721], [6.386, 5.384, 4.293], [8.003, 10.046, 5.544], [7.871, 5.295, 1.918], [2.147, 3.083, 2.154], [4.599, 2.955, 0.426], [8.155, 3.929, 9.572], [1.162, 2.884, 6.651], [9.406, 3.925, 7.147], [10.055, 8.52, 9.303], [0.316, 2.561, 0.407], [5.963, 3.097, 2.646], [4.181, 3.916, 5.824], [6.15, 10.217, 2.775]], "Si": [[4.579, 8.179, 5.749], [0.164, 7.155, 8.904], [10.321, 2.55, 7.176], [7.644, 8.516, 6.097], [3.231, 7.176, 8.368], [0.355, 6.46, 2.004], [1.059, 9.746, 4.078], [8.157, 4.334, 6.104], [9.146, 9.475, 8.376], [10.229, 9.207, 1.399], [1.166, 3.745, 1.026], [7.089, 9.101, 2.073], [9.47, 0.072, 5.82]], "Ta": [[5.811, 7.03, 10.52], [3.967, 2.548, 2.298], [4.209, 10.219, 3.296], [7.969, 6.185, 3.518], [5.556, 3.66, 4.488], [9.662, 1.324, 10.35], [3.837, 4.08, 9.743], [8.637, 5.45, 8.743], [3.761, 6.523, 2.952], [2.63, 4.137, 6.787]], "Y": [[7.011, 3.636, 0.756], [0.051, 6.74, 5.396]]}}, "structure_relaxed_by_dft": {"cubic_cell_side_angstrom": 10.659, "positions_angstrom": {"O": [[10.587, 10.428, 0.47], [1.9, 6.538, 2.533], [7.507, 5.426, 7.163], [2.375, 10.564, 3.734], [3.883, 8.489, 2.493], [4.311, 7.596, 9.428], [4.042, 4.639, 3.246], [8.617, 0.04, 9.279], [8.619, 9.362, 1.734], [7.06, 3.237, 5.686], [3.509, 3.003, 8.385], [6.141, 8.054, 6.036], [9.966, 6.62, 3.222], [0.216, 4.918, 1.526], [1.225, 8.481, 5.063], [3.271, 5.501, 8.232], [4.149, 7.001, 4.643], [4.437, 9.638, 5.047], [0.469, 9.217, 2.689], [4.914, 6.334, 1.363], [8.547, 7.528, 5.204], [1.769, 5.465, 5.998], [5.497, 5.114, 9.809], [7.951, 8.644, 7.669], [10.315, 5.849, 9.659], [10.077, 10.017, 7.127], [8.256, 1.824, 0.727], [1.727, 7.492, 8.781], [10.611, 7.624, 0.926], [3.647, 7.913, 6.973], [8.956, 4.948, 4.878], [10.338, 1.963, 8.695], [3.937, 0.815, 1.788], [10.537, 0.08, 4.62], [9.429, 1.695, 6.185], [10.079, 6.704, 7.452], [7.053, 7.729, 2.979], [4.32, 2.055, 4.142], [6.347, 8.602, 0.64], [2.253, 4.449, 10.643], [7.51, 6.688, 9.754], [6.397, 5.382, 4.318], [8.037, 10.087, 5.507], [7.857, 5.235, 1.975], [2.157, 3.098, 2.167], [4.669, 3.062, 0.513], [8.184, 3.965, 9.646], [1.183, 2.893, 6.762], [9.408, 3.935, 7.211], [10.058, 8.529, 9.27], [0.303, 2.553, 0.447], [6.005, 3.088, 2.745], [4.191, 3.975, 5.849], [6.137, 10.173, 2.754]], "Si": [[4.59, 8.178, 5.687], [0.145, 7.167, 8.83], [10.314, 2.554, 7.23], [7.665, 8.565, 6.062], [3.216, 7.16, 8.301], [0.337, 6.454, 1.987], [1.04, 9.737, 4.098], [8.176, 4.349, 6.154], [9.142, 9.499, 8.362], [10.2, 9.164, 1.407], [1.18, 3.73, 1.03], [7.062, 9.063, 2.054], [9.487, 0.122, 5.814]], "Ta": [[5.761, 7.024, 10.467], [3.972, 2.566, 2.362], [4.182, 10.134, 3.211], [7.985, 6.173, 3.542], [5.591, 3.676, 4.538], [9.679, 1.272, 10.391], [3.888, 4.098, 9.784], [8.6, 5.48, 8.785], [3.742, 6.485, 2.897], [2.648, 4.131, 6.835]], "Y": [[7.019, 3.578, 0.811], [0.059, 6.758, 5.386]]}}, "run_times": ["a learned potential's quench at 7 K/ps in LAMMPS, 4 melts to a run, 4 runs (397 to 404 atoms): 2,840 to 3,066 s each on 4 vCPUs (AMD EPYC, Intel Xeon).", "a learned potential's quench of 6 small cells in LAMMPS (79 atoms): 186 s on 4 vCPUs (AMD EPYC).", "r²SCAN relaxation, 6 runs (79 to 82 atoms): 39 to 123 s each on 16 vCPUs (AMD EPYC, Intel Xeon).", "r²SCAN single point, 6 runs (79 to 82 atoms): 6 to 15 s each on 16 vCPUs (AMD EPYC, Intel Xeon).", "HSE06 single point, 6 runs (79 to 82 atoms): 33 to 44 s each on 16 vCPUs (Intel Xeon)."]}